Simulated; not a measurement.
{"formula": "Ba3Ru2TaO9", "space_group": "P6_3/mmc", "property": "magnetic ground state among collinear orders", "method": {"name": "r²SCAN", "program": "dft", "known_error": "On oxides and halides that come out as metals without a U in our tests, it told rightly whether a magnet has a net moment or is an antiferromagnet in 25 of 44, and gave moments to 32 of 38 that have no magnetic order. Its competing phases and elements may have used one too. Put on one zero, their energies agreed within 0.13 meV per atom in nine of ten, but about one magnetic run in fifty ended in another state."}, "notes": ["The moments are spins alone, and a site's is that within a sphere whose radius is about 0.4 of its atom's shortest bond.", "A label such as O1 counts that element's sites, in the structure's order.", "The values with spin–orbit coupling rest on a further run, with no atom moved and the spins started along c. All the others leave it out.", "Without a U, r²SCAN can turn an insulating oxide or halide with moments into a metal.", "r²SCAN can give a metal moments that are too large, or that the real one lacks, and can choose the wrong order."], "caution": "Some of these results are doubtful; see the notes after them.", "structure": {"cell": {"a": 5.753, "c": 14.173}, "sites": [["Ba", "2b", 0, 0, 0.25], ["Ba", "4f", "1/3", "2/3", 0.0945], ["Ru", "4f", "1/3", "2/3", 0.6636], ["Ta", "2a", 0, 0, 0], ["O", "6h", 0.5084, 0.0168, 0.25], ["O", "12k", 0.1639, 0.3278, 0.5802]], "relaxed_in": "r²SCAN", "starting_structure": "a guess, made by putting other elements into another crystal's structure, and relaxing or resizing it with learned potentials"}, "values": {"magnetic_order": "ferromagnetic", "kind_of_order_is_decided_in_this_method": false, "net_moment_μB_per_formula_unit": 1.0, "magnetisation_T": 0.057, "site_moments_μB": {"Ru": 0.26, "O1": 0.07}, "spin_polarisation_at_fermi_level_percent": -88, "with_spin_orbit": {"sizes_of_spin_moments_μB": {"Ru": 0.26}, "net_spin_moment_μB_per_formula_unit": 1.0}, "without_it_on_the_same_k_points": {"sizes_of_spin_moments_μB": {"Ru": 0.26}, "net_spin_moment_μB_per_formula_unit": 1.01}, "list_of_orders": [{"order": "parallel spins", "energy_meV_per_magnetic_atom": 0}, {"order": "spins opposed in none of the Ru–Ru pairs at 2.45 Å and all at 5.70 Å", "energy_meV_per_magnetic_atom": 1.8}, {"order": "spins opposed in none of the Ru–Ru pairs at 2.45 Å and 1/3 at 5.70 Å", "energy_meV_per_magnetic_atom": 8.5}, {"order": "spins opposed in none of the Ru–Ru pairs at 2.45 Å and 2/3 at 5.70 Å", "energy_meV_per_magnetic_atom": 12.4}, {"order": "spins opposed in all of the Ru–Ru pairs at 2.45 Å and none at 5.70 Å", "energy_meV_per_magnetic_atom": 15.0}]}, "ground_state": {"method": "r²SCAN", "program": "dft", "energy_above_hull_meV_per_atom": 0}, "notes_on_the_results": {"notes": ["By their coarse meshes of k-points, the list's energies can be several meV off.", "The polarisation is averaged over about 0.1 eV, and is negative since it favours the minority spin.", "The magnetic order is undecided, since the lowest states are too close to rank with confidence. One of them has opposed spins and no net moment, and the values are for another.", "This is the lowest state found from 11 collinear starts. The list's distances and energies, per Ru, are from rougher runs with fewer k-points, on the structure relaxed from parallel spins. With the full k-points, and relaxed only where that promised a gain, the best other state lies 0.8 meV per Ru higher. The list leaves out the state without moments, which lies at +16.6.", "The Ru ions lie on a symmetry axis and, by a rough count from the net moment, may have their d level partly filled, and no run started from a Jahn–Teller distortion that alternates from ion to ion. So r²SCAN could have missed a gap that needs such a distortion, or an order of the orbitals or charges.", "The majority spin has a gap of 0.08 eV, with the Fermi level within 0.05 eV of its upper edge."]}}